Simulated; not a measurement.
{"property": "nucleation of a metal on a surface: a small cluster, flat against heaped", "metal": "Bi", "atoms": 4, "substrate": "bare ZrN(100)", "series": ["Bi clusters on bare ZrN(100), by the number of atoms", "Clusters of 4 atoms on bare ZrN(100), by the metal", "Clusters of 4 Bi atoms, by the substrate"], "slab": "The slab was cut from the bulk crystal, with 4 atomic layers. The lowest 2 are held at the bulk's places. Its cell has 104 atoms. ", "method": "Plane-wave PAW DFT, with a dipole correction, a 3×3 k-mesh and 0.15 eV of Gaussian smearing, from which the energies are extrapolated to none. r²SCAN+rVV10 (cutoff 510 eV) chose the structures. RPBE (510 eV) and PBEsol (510 eV) relaxed those again wherever they give a value, with no wider search. All are on r²SCAN+rVV10's lattice. In the DFT code each final energy had a search for lower electronic states with collinear spins, which doesn't try every magnetic order. There is no spin–orbit, zero-point or thermal term, and no vibrations were calculated. The free atom is in each method's lowest state, which needn't be the real atom's.", "search": "The learned potentials PET-MAD-S v1.6.0 and PET-OMat-S v1.0.0 (with D3) and a third one relaxed 450 random, grown and altered starts, and any that split or came within 4.3 Å of its periodic image was dropped. r²SCAN+rVV10 at 450 eV on a 2×2 k-mesh shifted off Γ began to relax 20 of their low structures, and went on with 5, of which 2 had the full settings. A potential also chose some of the relaxations' steps, but every structure here ends on DFT's own forces (at most 0.06 eV/Å, or 0.08 in the other relaxed methods).", "definitions": "A cluster is heaped if an atom sits on top of others, or stands over 1.2 Å above one and clearly further from the slab, so an upright one counts. Any other is called flat, and can be tilted, puckered or even three-dimensional. Either may be a saddle. One under which a bond of the slab has parted counts apart, as reacted. Reactions, alloying and defects weren't searched for. But for their difference, the energies are of the lower of flat and heaped, and a positive binding is a gain.", "known_errors": "This method missed our own marks against measurements. In r²SCAN+rVV10, dimers' binding on metals had a median error of 47% (0.09 eV; always guessing the measured median gives 34%), too strong in 6 of 14, with the right sign in 10 of 11 changes over 0.1 eV. Lone atoms' binding, nearly all on metals, had a median error of 26% (0.53 eV; always guessing the measured median gives 15%), too strong in 21 of 26, with the right sign in 48 of 62 changes over 0.1 eV. Whether the flat cluster of six is the lower gave the observed wetting in 50 of 59 pairs, and wrongly said 'wets' in 9 and 'does not wet' in 0, while guessing that metals alone are wetted gets 50. No nitride, silica or passivated face was among these. A search of twice the effort from another seed, on 25 random pairs of this sort, ended over 0.1 eV lower for 8 of 129 structures and as much higher for 1 (by at most 1.2 eV, or 11% of that one's binding against free atoms). It found 6 forms that the first hadn't, and missed 3. With a denser mesh (and a metal one layer thicker) or a wider sheet, the binding per atom of 12 clusters of four against free atoms moved by at most 0.09 eV (2%). Heaped less flat moved by at most 0.11 eV (10% of its mean size), but for one case whose new search missed the lowest heap, by 2.0 eV.", "doubts": ["Some of these results are doubtful; see the notes after them."], "energies_eV": {"heaped less flat, for the whole cluster (positive if flat is lower)": {"r²SCAN+rVV10": 0.55, "RPBE": 0.57, "PBEsol": 0.34}, "binding per atom, against lone adatoms": {"r²SCAN+rVV10": -0.01, "RPBE": 0.22, "PBEsol": 0.0}, "binding of the last atom, against a lone adatom": {"r²SCAN+rVV10": 0.21, "RPBE": 0.42, "PBEsol": 0.17}, "binding per atom, against free atoms": {"r²SCAN+rVV10": 2.99, "RPBE": 2.41, "PBEsol": 3.08}, "binding against two clusters, of 2 and 2 atoms": {"r²SCAN+rVV10": 0.6, "RPBE": 0.94, "PBEsol": 0.93}}, "agreement_on_the_sign": {"heaped less flat, for the whole cluster (positive if flat is lower)": "all 3 methods agree", "binding per atom, against lone adatoms": "too close to tell, as a value is within 0.04 eV of zero"}, "structures_in_r²SCAN+rVV10": {"surface_cell_ang": [[11.67, 0.0], [0.0, 11.67]], "flat": {"shape": "planar", "raised_atoms": 0, "distances_between_neighbours_ang": [3.01, 3.01, 3.01, 3.01], "each_atom's_nearest_in_the_slab_ang": ["Zr 3.18, Zr 3.26, N 3.56, N 3.56", "Zr 3.18, Zr 3.26, N 3.56, N 3.56", "Zr 3.18, Zr 3.26, N 3.56, N 3.56", "Zr 3.18, Zr 3.26, N 3.56, N 3.56"], "heights_over_the_clean_slab's_highest_atom_but_H_ang": [2.97, 2.97, 2.97, 2.97], "largest_move_of_a_slab_atom_but_H_ang": 0.64, "bader_charge_e": -1.6, "atoms'_Hirshfeld_moments_muB": [0.0, 0.0, 0.0, 0.0], "moment_of_the_cell_muB": 0.0, "work_function_eV": 3.91, "binding_within_the_cluster_lifted_off_and_frozen_eV": 6.1, "binding_of_that_frozen_cluster_to_the_slab_eV": 5.85, "distance_to_its_periodic_image_ang": 8.5, "atoms_from_its_middle_ang": ["Bi 1.77 -1.18 0.00", "Bi -1.18 -1.77 0.00", "Bi -1.77 1.18 0.00", "Bi 1.18 1.77 0.00"], "nearest_slab_atoms_ang": ["Zr -2.67 1.78 -2.99", "Zr -1.78 -2.67 -2.99", "Zr 1.78 2.67 -2.99", "Zr 2.67 -1.78 -2.99", "Zr 0.00 0.00 -2.47", "N -2.25 -0.45 -3.13", "N 0.45 -2.25 -3.13", "N -0.45 2.25 -3.13", "N 2.25 0.45 -3.13"]}, "heaped": {"shape": "three-dimensional", "raised_atoms": 1, "distances_between_neighbours_ang": [3.0, 3.03, 3.03, 3.54, 3.55], "each_atom's_nearest_in_the_slab_ang": ["N 2.95, Zr 3.09, Zr 3.13", "N 2.96, Zr 3.09, Zr 3.14", "N 4.70", "N 2.84, Zr 3.11, Zr 3.11"], "heights_over_the_clean_slab's_highest_atom_but_H_ang": [2.63, 2.63, 4.52, 2.58], "largest_move_of_a_slab_atom_but_H_ang": 0.24, "bader_charge_e": -1.62, "atoms'_Hirshfeld_moments_muB": [0.0, 0.0, 0.0, 0.0], "moment_of_the_cell_muB": 0.0, "work_function_eV": 4.07, "binding_within_the_cluster_lifted_off_and_frozen_eV": 5.52, "binding_of_that_frozen_cluster_to_the_slab_eV": 5.88, "distance_to_its_periodic_image_ang": 8.2, "atoms_from_its_middle_ang": ["Bi -2.37 0.68 -0.46", "Bi 1.54 -1.93 -0.46", "Bi -0.22 -0.33 1.43", "Bi 1.06 1.58 -0.51"], "nearest_slab_atoms_ang": ["N 1.46 2.18 -3.26", "N -3.12 1.27 -3.26", "N 2.38 -2.40 -3.26", "Zr 0.09 -2.79 -3.05", "Zr -2.60 -1.00 -3.05", "Zr 1.86 -0.11 -2.99", "Zr -0.81 1.67 -2.99"]}}, "lone_adatom": {"binding_against_the_free_atom_eV": {"r²SCAN+rVV10": 2.99, "RPBE": 2.18, "PBEsol": 3.09}, "in_r²SCAN+rVV10": {"each_atom's_nearest_in_the_slab_ang": ["N 2.30"], "heights_over_the_clean_slab's_highest_atom_but_H_ang": [2.14], "largest_move_of_a_slab_atom_but_H_ang": 0.16, "bader_charge_e": -0.51, "atoms'_Hirshfeld_moments_muB": [0.0], "moment_of_the_cell_muB": 0.0, "work_function_eV": 2.71}}, "free_atom's_unpaired_electrons": {"r²SCAN+rVV10": 3.0, "RPBE": 3.0, "PBEsol": 3.0}, "clean_slab_in_r²SCAN+rVV10": {"work_function_eV": 2.29}, "other_runs": "Those of the lone adatom, the clean slab and the other references are in this pair's record of two atoms, and each smaller cluster's in its own.", "notes_on_the_results": {"doubts": ["The program questioned the state or energy of the heaped cluster of 3 in r²SCAN+rVV10 (density_in_vacuum), the heaped cluster of 3 in RPBE (density_in_vacuum), the heaped cluster of 3 in PBEsol (density_in_vacuum), the heaped cluster in r²SCAN+rVV10 (density_in_vacuum), the heaped cluster in RPBE (density_in_vacuum) and the heaped cluster in PBEsol (density_in_vacuum)."]}, "run_times": ["relaxations with a learned potential, and not DFT, 5 runs (108 atoms): 1 to 15 s each on one shared H100.", "search for a cluster's structures on the learned potential PET-MAD-S v1.6.0 (108 atoms): 486 s on 8 vCPUs (AMD EPYC).", "search for a cluster's structures on the learned potential PET-OMat-S v1.0.0 (108 atoms): 600 s on 8 vCPUs (AMD EPYC).", "r²SCAN+rVV10 points of a first look at a cluster, in the DFT code, 9 runs (108 atoms): 111 to 433 s each on 8 vCPUs (AMD EPYC, Intel Xeon).", "r²SCAN+rVV10 points of a first look at a cluster (first steps chosen on PET-MAD-S v1.6.0, corrected to them), in the DFT code, 6 runs (108 atoms): 109 to 391 s each on 8 vCPUs (AMD EPYC, Intel Xeon).", "r²SCAN+rVV10 points of a first look at a cluster (first steps chosen on PET-OMat-S v1.0.0, corrected to them), in the DFT code, 5 runs (108 atoms): 128 to 175 s each on 8 vCPUs (AMD EPYC, Intel Xeon).", "r²SCAN+rVV10 points that relax a cluster (first steps chosen on PET-MAD-S v1.6.0, corrected to them), in the DFT code, 3 runs (108 atoms): 236 to 540 s each on 8 vCPUs (AMD EPYC, Intel Xeon).", "r²SCAN+rVV10 points that relax a cluster, in the DFT code (108 atoms): 375 s on 8 vCPUs (Intel Xeon).", "r²SCAN+rVV10 points that relax a cluster, with the search for lower states (first steps chosen on PET-OMat-S v1.0.0, corrected to them), in the DFT code (108 atoms): 3,482 s on 32 vCPUs (Intel Xeon).", "r²SCAN+rVV10 points that relax a cluster, with the search for lower states (first steps chosen on PET-MAD-S v1.6.0, corrected to them), in the DFT code (108 atoms): 754 s on 32 vCPUs (AMD EPYC).", "RPBE points that relax a cluster, with the search for lower states (first steps chosen on PET-OMat-S v1.0.0, corrected to them), in the DFT code (108 atoms): 277 s on 32 vCPUs (AMD EPYC).", "PBEsol points that relax a cluster, with the search for lower states (first steps chosen on PET-OMat-S v1.0.0, corrected to them), in the DFT code (108 atoms): 311 s on 32 vCPUs (AMD EPYC).", "r²SCAN+rVV10 single points of a cluster lifted off its slab, with the search for lower states, in the DFT code, 2 runs (4 atoms): 160 to 308 s each on 8 vCPUs (AMD EPYC 9755, Intel Xeon).", "RPBE points that relax a cluster, with the search for lower states (first steps chosen on PET-MAD-S v1.6.0, corrected to them), in the DFT code (108 atoms): 313 s on 32 vCPUs (AMD EPYC).", "PBEsol points that relax a cluster, with the search for lower states (first steps chosen on PET-MAD-S v1.6.0, corrected to them), in the DFT code (108 atoms): 316 s on 32 vCPUs (AMD EPYC)."]}